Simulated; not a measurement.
{"property": "local vibrational modes of a defect", "host": "hexagonal La₂O₃", "formula": "La2O3", "defect": "Al on a site of La", "symbol": "Al_La", "charge": "-1", "space_group_of_the_host": "P-3m1", "series": ["Local modes of an atom on a site of La in hexagonal La₂O₃", "Local modes of Al_La in hexagonal La₂O₃, by charge", "Local modes of Al_La(-1) across hosts"], "method": "Every value is calculated by DFT, and not measured, in the plane-wave PAW program VASP 6.6.1, and is in the meta-GGA r²SCAN unless it's under another method's name. The cell has 70 sites, on the lattice of r²SCAN in our DFT code, with one mean-value k-point, a cutoff of 500 eV and the PAW files Al, La_GW and O_GW_new. Its charge has a uniform background, and its forces no correction for that. Each run began with a rough one in PBEsol, from neutral atoms, whose mismatch in charge can set off a BRMIX warning there. The form and spin that it starts from were the lowest at this charge in HSE06, in a search of many sites, shapes and spins in our DFT code, on an earlier build, in which this charge is stable for some Fermi levels. That leaves out states whose carrier spreads into the host's bands. Such a search misses a lower form in about 4% of cases. r²SCAN relaxed that start, and moved the light atom (Al#1) by ±0.02 Å along three axes. The other force constants began as the perfect supercell's in r²SCAN, with guessed springs for new bonds. Those that a local mode needs were then calculated, by further moves along it, until at least 95% of it lay along calculated moves. That analysis is by our own code. To compare methods, the screened hybrid HSE06 and the GGAs PBEsol and RPBE were each set to relax the defect in that cell, and to move it there along the highest of those modes, up to three (only the highest of a degenerate set), allowing for a small change in their shape. All keep that one lattice. Each method's own would change its values. There is no dispersion term, spin–orbit coupling, temperature or zero-point expansion of the lattice.", "lab_check": "For modes of heavier atoms, r²SCAN passed a check against 45 measured lines in semiconductors, with none in an oxide. It found no mode for one. Its harmonic values of the rest were 2.0% off on average and 9% at worst, and its changes between defects in one host were 8% off, with the right sign in 269 of the 270 that were over 3%. HSE06 was about 2% off, and PBEsol and RPBE 3 to 4% too low. Over both H and heavier atoms, 45 isotope shifts were 4.6% off. Most of the measured lines were read in abstracts, reviews and tables, and no mode in a gap of the host's bands was among them.", "known_error": "In 95 defects in oxides, nitrides and other crystals with wide gaps, a cell of about twice this size changed local modes by 0.5% on average and 2.6% at most, but for one that relaxed otherwise. A 2×2×2 k-mesh changed those of about 120 defects by 0.2% on average and 3% at most. Harder PAW files at 950 eV changed 115 defects' modes by 0.5% on average and 7% at most. Moving every atom changed three defects' by at most 0.2%. A mode near a band's edge can count as local in one cell and not in another, and one can be missed if it's weakly localised, above all in a gap, or if it lies mostly on a displaced neighbour. Under 1,000 cm⁻¹ HSE06's values, which come from its forces, are now and then rough. ", "definitions": "A local mode here lies outside the perfect crystal's phonon bands (over 1% above their top, or in a gap and 2.5% clear of them), and has at least 30% of its kinetic energy on the light atoms and their neighbours. The defect's other atoms may have modes of their own, which are given apart, and only where they were calculated and lie over 2% above the bands. The point group is that of the atoms within about 3 Å of the defect, to 0.05 Å. Modes that it makes degenerate are given as one, at their mean, since the cell's shape and its k-points can split them, and can lower the point group too. Wavenumbers are harmonic unless they're called anharmonic, and are for each element's commonest isotope. Whether a mode shows in infrared absorption or Raman scattering isn't calculated. A light atom's force constants and own wavenumbers are with every other atom held, along its three principal axes, and aren't lines of a spectrum. Its quartiles are those of the wavenumbers among which its kinetic energy along that axis is shared once all atoms move. Inside the host's bands these are rough, since they rest mostly on the perfect crystal's force constants, and are no sharp lines. A small v is a vacancy.", "structure_in_r²SCAN": {"shape": "One Al lies 0.87 Å from a 7-fold site of La, with 4 O at 1.79 to 1.81 Å.", "point_group": "Cs, but within 0.15 Å of C3v", "atoms_Å": {"Al#1": "0.000 0.000 0.000", "O#2": "1.538 0.866 0.273", "O#3": "-0.006 -1.774 0.232", "O#4": "-1.532 0.903 0.231", "O#5": "0.032 0.030 -1.809"}, "largest_force_left_eV/Å": 0.006}, "electrons_in_r²SCAN": {"net_spin_μB": 1, "least_gap_within_one_spin_at_the_k_point_eV": 0.91, "energies_of_other_net_spins_above_it_unrelaxed_eV": {"3 μB": 4.33}}, "top_of_the_host's_phonon_bands_in_r²SCAN": "552 cm⁻¹, from the force constants of a perfect cell of 120 sites. Those lack the long-range field of the longest longitudinal optical waves, which may lie higher, or in a gap. Without that field a gap among the optical bands can also close, and a mode in it then isn't listed.", "local_modes": [{"r²SCAN_wavenumber_cm⁻¹": 687, "degeneracy": 1, "lies": "25% above the host's phonon bands", "shares_of_its_kinetic_energy": {"Al#1": 0.43, "O#2": 0.31, "O#3": 0.21}, "moves_for_a_longest_of_1": {"Al#1": "-0.44 -0.79 0.01", "O#2": "0.83 0.52 0.22", "O#3": "0.04 0.80 -0.14", "O#4": "-0.07 0.13 0.03", "O#5": "0.01 0.03 -0.14"}, "changes_of_bonds_with_those_moves": {"Al#1–O#2": 1.76, "Al#1–O#3": -1.6, "Al#1–O#4": 0.15, "Al#1–O#5": 0.17}, "direction_of_Al#1's_move": "89° from the c axis", "by_method_cm⁻¹": {"r²SCAN": 687, "HSE06": 686, "PBEsol": 658, "RPBE": 665}, "methods'_range_as_%_of_their_mean": 4.3}, {"r²SCAN_wavenumber_cm⁻¹": 683, "degeneracy": 1, "lies": "24% above the host's phonon bands", "shares_of_its_kinetic_energy": {"Al#1": 0.42, "O#4": 0.25, "O#2": 0.14, "O#3": 0.14}, "moves_for_a_longest_of_1": {"Al#1": "0.87 -0.50 0.00", "O#2": "-0.67 -0.31 -0.16", "O#3": "-0.05 0.72 -0.14", "O#4": "-0.84 0.50 0.18", "O#5": "-0.03 0.03 0.16"}, "changes_of_bonds_with_those_moves": {"Al#1–O#2": -1.26, "Al#1–O#3": -1.22, "Al#1–O#4": 1.99, "Al#1–O#5": -0.17}, "direction_of_Al#1's_move": "90° from the c axis", "by_method_cm⁻¹": {"r²SCAN": 683, "HSE06": 682, "PBEsol": 655, "RPBE": 663}, "methods'_range_as_%_of_their_mean": 4.1}, {"r²SCAN_wavenumber_cm⁻¹": 664, "degeneracy": 1, "lies": "20% above the host's phonon bands", "motion": "It's mostly a motion of other atoms, with under a tenth of its kinetic energy on Al#1.", "shares_of_its_kinetic_energy": {"O#5": 0.33, "O#4": 0.28, "O#3": 0.21, "O#2": 0.11, "Al#1": 0.04}, "moves_for_a_longest_of_1": {"Al#1": "0.18 0.03 0.21", "O#2": "0.49 0.29 0.13", "O#3": "-0.04 -0.79 0.17", "O#4": "-0.79 0.45 0.19", "O#5": "-0.02 0.00 -1.00"}, "changes_of_bonds_with_those_moves": {"Al#1–O#2": 0.38, "Al#1–O#3": 0.81, "Al#1–O#4": 1.04, "Al#1–O#5": 1.21}, "by_method_cm⁻¹": {"r²SCAN": 664, "HSE06": 666, "PBEsol": 636, "RPBE": 644}, "methods'_range_as_%_of_their_mean": 4.7}, {"r²SCAN_wavenumber_cm⁻¹": 610, "degeneracy": 1, "lies": "11% above the host's phonon bands", "motion": "It mainly stretches O#5–Al#1.", "shares_of_its_kinetic_energy": {"Al#1": 0.33, "O#5": 0.28, "O#4": 0.1, "O#2": 0.08, "O#3": 0.08}, "moves_for_a_longest_of_1": {"Al#1": "-0.02 0.01 0.84", "O#2": "-0.44 -0.26 -0.20", "O#3": "0.02 0.50 -0.21", "O#4": "0.48 -0.27 -0.22", "O#5": "-0.03 -0.02 -1.00"}, "changes_of_bonds_with_those_moves": {"Al#1–O#2": -0.65, "Al#1–O#3": -0.63, "Al#1–O#4": -0.7, "Al#1–O#5": 1.84}, "direction_of_Al#1's_move": "1° from the c axis", "isotopes_in_r²SCAN": [{"change": "¹⁸O in place of ¹⁶O at O#5", "wavenumber_cm⁻¹": 599, "shift_cm⁻¹": -11.5}]}], "light_atoms_in_r²SCAN": [{"atom": "Al#1", "neighbours_Å": {"O#2": 1.786, "O#3": 1.789, "O#4": 1.793, "O#5": 1.809}, "principal_axes": [{"axis": "-0.64 -0.76 -0.02", "force_constant_eV/Å²": 26.4, "own_wavenumber_cm⁻¹": 516, "quartiles_cm⁻¹": [270, 420, 690]}, {"axis": "-0.76 0.64 -0.03", "force_constant_eV/Å²": 26.0, "own_wavenumber_cm⁻¹": 512, "quartiles_cm⁻¹": [260, 420, 680]}, {"axis": "-0.04 0.00 1.00", "force_constant_eV/Å²": 20.0, "own_wavenumber_cm⁻¹": 449, "quartiles_cm⁻¹": [280, 420, 610]}]}], "bonds_by_method_Å": {"mean from Al#1 to O#2, O#3, O#4 and O#5": {"r²SCAN": 1.794, "HSE06": 1.794, "PBEsol": 1.807, "RPBE": 1.808}}, "host_crystal": {"primitive_cell_Å": ["3.9352 0.0000 0.0000", "-1.9676 3.4080 0.0000", "0.0000 0.0000 6.1270"], "supercell_matrices": {"70 sites": [[2, -1, 0], [-1, -3, -1], [1, 3, -1]]}}, "run_times": ["r²SCAN relaxation, force constants and local modes, in VASP, in the small cell (70 atoms): 15,041 s on 16 vCPUs (Intel Xeon).", "HSE06 relaxation and displacements, in VASP, in the small cell (70 atoms): 7,956 s on 32 vCPUs (Intel Xeon).", "PBEsol relaxation and displacements, in VASP, in the small cell (70 atoms): 3,766 s on 16 vCPUs (Intel Xeon).", "RPBE relaxation and displacements, in VASP, in the small cell (70 atoms): 2,877 s on 16 vCPUs (Intel Xeon).", "r²SCAN single point at another spin, in VASP, in the small cell (70 atoms): 612 s on 16 vCPUs (AMD EPYC)."]}